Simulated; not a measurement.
{"material": "Cmce LaOS(201) on P3₁21 Te(10-10)", "family": "junctions of semiconductors and insulators", "design": {"substrate": "Te", "film": "LaOS", "fit": 1}, "method": "One abrupt interface between two stoichiometric slabs in vacuum, at 0 K, with the film strained to the substrate. Indices are on the axes of each space group's standard setting. Each crystal was relaxed beforehand in r²SCAN+rVV10 in VASP. The learned potential PET-MAD ranked its faces and endings, and with D3 chose the arrangement, and but for magnetic metals and some other magnets set the film's thinning and inner displacements and each slab's far face, which DFT holds as they are. r²SCAN+rVV10 in our DFT code (PAW, 480 eV, dipole correction) relaxed up to 6 Å on each side of the interface, and the same atoms of each slab alone, for up to three pairs of endings. The values are those of the pair with the highest work of separation less the cost of its two cuts, which is the potential's less what the bare slabs gain in DFT. Band edges are those of the unstrained bulk crystals in HSE06, plus any spin–orbit shift from r²SCAN in VASP, lined up by the atoms' potentials in each slab's middle, and followed to the interface along any field there.", "check_against_measurements": {"summary": "The valence offsets were compared with published measurements on 103 pairs, whatever face was measured, and the conduction offsets on 40, many of them derived from measured gaps. They were 0.91 and 0.93 eV off (root mean square). Half of the valence offsets were within 0.38 eV, but 19 missed by over 1 eV, and the worst by 3.9 eV. Sorted afterwards, those with a face that is said to be made neutral by a partly filled plane, or with a warning of a field, did no better than predicting no change, and those with a gap of over 6 eV were about 1.2 eV off. The work and the dipole are unchecked. About a fifth of the library was added after this comparison: most of its magnets, ordered alloys and semimetals, every crystal of over 24 atoms, and those with Pr, Nd or a noble gas.", "properties": {"valence offset": {"bar": "missed, with a mean error in a change of 0.92 eV, against a bar of 0.35 and 1.76 for predicting no change", "least_change_taken_as_resolved": "0.95 eV"}, "conduction offset": {"bar": "missed, with a mean error in a change of 0.70 eV, against a bar of 0.35 and 1.42 for predicting no change", "least_change_taken_as_resolved": "0.95 eV"}}}, "known_limit": "Our DFT code often warns that a k-mesh, which is shifted off Γ, lacks the crystal's symmetry. For 107 bulk crystals with that warning, the HSE06 gaps were within 0.1 eV of VASP's. Its effect on the slabs is untested.", "warnings": ["Nothing tests how far the two crystals would react in time, or whether this interface could be grown. Other faces, endings or oxygen contents can give very different values."], "caution": "Some of these results are doubtful; see the notes after them.", "substrate": {"formula": "Te", "space_group": "P3_121", "lattice_lengths_A": [4.467, 4.467, 5.95], "face": "(10-10)", "cells_in_the_ending": 1, "outer_planes_before_relaxing": "Te, Te at 1.0 Å, Te at 2.1 Å", "hse06_gap_eV": 0.41, "r2scan_rvv10_gap_without_spin_orbit_coupling_eV": 0.34, "spin_orbit_coupling_included": true, "bare_ionisation_energy_eV": 4.7, "bare_electron_affinity_eV": 4.29}, "film": {"formula": "LaOS", "space_group": "Cmce", "lattice_lengths_A": [13.189, 5.927, 5.923], "face": "(201)", "cells_in_the_ending": 1, "outer_planes_before_relaxing": "O, LaS at 0.4 Å, LaS at 1.8 Å, O₂ at 2.2 Å (the cut goes through a plane of O₂, and leaves it partly filled, with O)", "on_the_relaxed_bare_face": "each element's outermost atom lies at a depth of 0.0 Å for S, 0.1 Å for O and 0.4 Å for La", "note": "The lattice lengths are the unstrained crystal's, and the bare levels the strained film's.", "hse06_gap_eV": 2.51, "r2scan_rvv10_gap_without_spin_orbit_coupling_eV": 1.82, "spin_orbit_coupling_included": true, "bare_ionisation_energy_eV": 4.66, "bare_electron_affinity_eV": 2.15}, "fit": "2 cells of LaOS(201) on 4 of Te(10-10), with [010] along [0001], in 106.3 Å² and 180 atoms; the film is strained by +0.8% and +0.4% in the plane and −0.6% along its normal", "values": {"valence_offset_eV": -0.35, "conduction_offset_eV": 1.76, "work_of_separation_J_per_m2": 0.37, "shortest_distance_across_A": 2.59, "interface_dipole_eV": -0.38, "alignment": "straddling (type I), with the lower conduction edge in Te and the higher valence edge in Te"}, "standard_errors": {}, "definitions": {"valence_offset_eV": "The film's valence edge less the substrate's.", "conduction_offset_eV": "The film's conduction edge less the substrate's.", "work_of_separation_J_per_m2": "The energy to part the interface into two relaxed slabs, with the film still strained.", "shortest_distance_across_A": "The shortest distance between an atom of the substrate and one of the film.", "interface_dipole_eV": "How far joining raises the film's levels against the substrate's, from where a common vacuum level puts them."}, "search": ["the learned potential PET-MAD, with D3's dispersion, relaxed 32 placings, and has a work of separation of 0.40 J/m² for this one", "Te ends, before relaxing and in one cell of its face, in Te, Te at 1.0 Å, Te at 2.1 Å", "LaOS ends, before relaxing and in one cell of its face, in O, LaS at 0.4 Å, LaS at 1.8 Å, O₂ at 2.2 Å (the cut goes through a plane of O₂, and leaves it partly filled, with O)"], "other_endings": [], "bonding": "shortest distance across 2.59 Å (O–Te, the film's atom first); contacts within 1.17 times their covalent radii and 0.7 Å of both atoms' shortest: La–Te 3.8 per nm² at 3.41–3.73 Å", "structure": {"cell_A": [[0.0, 5.95, 0.0], [-17.866, 0.0, 0.0], [0.0, 0.0, 57.6]], "symbols": "Te Te Te Te Te Te Te Te Te Te Te Te Te Te Te Te Te Te Te Te Te Te Te Te Te Te Te Te Te Te Te Te Te Te Te Te Te Te Te Te Te Te Te Te Te Te Te Te Te Te Te Te Te Te Te Te Te Te Te Te Te Te Te Te Te Te Te Te Te Te Te Te O La S S La O O La S S La O O La S S La O O La S S La O O La S S La O O La S S La O O La S S La O O La S S La O O La S S La O O La S S La O O La S S La O O La S S La O O La S S La O O La S S La O O La S S La O O La S S La O O La S S La O O La S S La O", "substrate_atoms": 72, "positions_from_the_learned_potential_A": [[-10.65, 5.84, 7.21], [-12.33, 1.9, 8.12], [-10.58, 3.88, 9.23], [-12.83, 5.94, 11.13], [-10.12, 1.98, 12.14], [-12.81, 3.97, 13.17], [-10.57, 0.0, 14.99], [-12.35, 1.98, 16.01], [-10.57, 3.97, 17.04], [-12.81, 0.0, 18.85], [-10.12, 1.98, 19.88], [-12.81, 3.97, 20.91], [-10.57, 0.0, 22.72], [-12.35, 1.98, 23.75], [-10.68, 4.0, 24.8], [-12.99, 0.2, 26.88], [-10.24, 2.04, 27.66], [-13.05, 4.26, 28.94], [-6.18, 5.84, 7.21], [-7.86, 1.9, 8.12], [-6.12, 3.88, 9.23], [-8.36, 5.94, 11.13], [-5.65, 1.98, 12.14], [-8.34, 3.97, 13.17], [-6.11, 0.0, 14.99], [-7.88, 1.98, 16.01], [-6.11, 3.97, 17.04], [-8.34, 0.0, 18.85], [-5.65, 1.98, 19.88], [-8.34, 3.97, 20.91], [-6.11, 0.0, 22.72], [-7.88, 1.98, 23.75], [-6.16, 3.98, 24.77], [-8.66, 0.03, 26.48], [-5.52, 1.18, 27.84], [-8.28, 4.0, 28.4], [-1.72, 5.84, 7.21], [-3.4, 1.9, 8.12], [-1.65, 3.88, 9.23], [-3.89, 5.94, 11.13], [-1.18, 1.98, 12.14], [-3.87, 3.97, 13.17], [-1.64, 0.0, 14.99], [-3.42, 1.98, 16.01], [-1.64, 3.97, 17.04], [-3.87, 0.0, 18.85], [-1.18, 1.98, 19.88], [-3.87, 3.97, 20.91], [-1.64, 0.0, 22.72], [-3.42, 1.98, 23.75], [-1.64, 3.96, 24.71], [-3.64, 5.15, 27.51], [-1.18, 2.01, 27.77], [-4.36, 3.14, 29.41], [-15.12, 5.84, 7.21], [-16.8, 1.9, 8.12], [-15.05, 3.88, 9.23], [-17.29, 5.94, 11.13], [-14.58, 1.98, 12.14], [-17.27, 3.97, 13.17], [-15.04, 0.0, 14.99], [-16.82, 1.98, 16.01], [-15.04, 3.97, 17.04], [-17.27, 0.0, 18.85], [-14.58, 1.98, 19.88], [-17.27, 3.97, 20.91], [-15.04, 0.0, 22.72], [-16.82, 1.98, 23.75], [-15.07, 4.0, 24.79], [-17.21, 0.14, 26.72], [-14.69, 2.15, 27.97], [-17.51, 4.12, 28.86], [-4.19, 1.81, 50.28], [-5.71, 3.3, 49.89], [-8.22, 4.86, 50.39], [-17.44, 0.48, 48.86], [-3.69, 0.71, 48.49], [-5.62, 1.95, 48.0], [-5.44, 4.96, 48.27], [-7.49, 0.38, 47.85], [-1.54, 2.8, 47.64], [-2.52, 4.34, 46.57], [-5.68, 3.5, 46.24], [-7.63, 2.02, 46.01], [-7.48, 5.01, 45.92], [-0.48, 0.62, 45.66], [-3.54, 1.35, 45.43], [-4.61, 5.82, 44.37], [-7.66, 0.64, 44.1], [-0.59, 5.13, 43.79], [-0.6, 2.16, 43.79], [-2.48, 3.6, 43.48], [-5.58, 2.85, 43.24], [-6.55, 4.36, 42.15], [-0.72, 0.64, 41.91], [-2.6, 5.06, 41.6], [-2.6, 2.08, 41.6], [-4.47, 0.62, 41.29], [-7.52, 1.38, 41.02], [-8.6, 5.82, 39.99], [-2.72, 3.61, 39.72], [-4.58, 5.13, 39.41], [-4.58, 2.16, 39.41], [-6.47, 3.6, 39.1], [-0.63, 5.83, 38.86], [-1.61, 1.38, 37.77], [-4.71, 0.64, 37.53], [-6.59, 5.06, 37.22], [-6.59, 2.08, 37.22], [-8.45, 0.62, 36.91], [-2.58, 4.36, 36.64], [-3.62, 2.86, 35.58], [-6.73, 3.55, 35.34], [-8.56, 5.13, 34.99], [-8.6, 2.15, 35.14], [-1.5, 0.67, 34.72], [-4.64, 5.84, 34.48], [-5.63, 1.4, 33.38], [-8.68, 0.7, 33.19], [-1.69, 2.11, 32.68], [-1.57, 5.06, 32.97], [-3.5, 3.73, 32.63], [-7.56, 3.63, 32.22], [-7.83, 2.16, 30.78], [-1.7, 0.5, 30.97], [-3.39, 5.13, 30.94], [-13.12, 4.79, 50.28], [-14.65, 0.33, 49.89], [-17.16, 1.88, 50.39], [-8.51, 3.46, 48.86], [-12.63, 3.69, 48.49], [-14.55, 4.93, 48.0], [-14.37, 1.99, 48.27], [-16.42, 3.36, 47.85], [-10.47, 5.78, 47.64], [-11.45, 1.37, 46.57], [-14.62, 0.53, 46.24], [-16.56, 4.99, 46.01], [-16.41, 2.03, 45.92], [-9.42, 3.6, 45.66], [-12.47, 4.33, 45.43], [-13.54, 2.85, 44.37], [-16.59, 3.61, 44.1], [-9.53, 2.16, 43.79], [-9.53, 5.14, 43.79], [-11.41, 0.63, 43.48], [-14.51, 5.83, 43.24], [-15.49, 1.38, 42.15], [-9.65, 3.61, 41.91], [-11.53, 2.09, 41.6], [-11.53, 5.06, 41.6], [-13.4, 3.6, 41.29], [-16.45, 4.36, 41.02], [-17.53, 2.85, 39.99], [-11.65, 0.64, 39.72], [-13.51, 2.16, 39.41], [-13.52, 5.14, 39.41], [-15.4, 0.63, 39.1], [-9.57, 2.85, 38.86], [-10.54, 4.36, 37.77], [-13.64, 3.61, 37.53], [-15.52, 2.09, 37.22], [-15.52, 5.06, 37.22], [-17.39, 3.6, 36.91], [-11.51, 1.38, 36.64], [-12.56, 5.85, 35.56], [-15.62, 0.63, 35.31], [-17.53, 2.18, 35.01], [-17.49, 5.15, 35.04], [-10.47, 3.67, 34.71], [-13.55, 2.89, 34.48], [-14.53, 4.39, 33.37], [-17.53, 3.65, 33.15], [-10.69, 5.11, 32.7], [-10.54, 2.08, 33.02], [-12.53, 0.77, 32.48], [-15.68, 1.38, 32.23], [-16.68, 5.81, 31.16], [-10.49, 3.42, 31.04], [-12.16, 2.05, 30.8]], "relaxed_positions_A": [[-10.65, 5.84, 7.21], [-12.33, 1.9, 8.12], [-10.58, 3.88, 9.23], [-12.83, 5.94, 11.13], [-10.12, 1.98, 12.14], [-12.81, 3.97, 13.17], [-10.57, 0.0, 14.99], [-12.35, 1.98, 16.01], [-10.57, 3.97, 17.04], [-12.81, 0.0, 18.85], [-10.12, 1.98, 19.88], [-12.81, 3.97, 20.91], [-10.57, 0.0, 22.72], [-12.35, 1.98, 23.75], [-10.61, 3.98, 24.78], [-12.9, 0.04, 26.78], [-10.16, 1.96, 27.62], [-12.97, 4.07, 28.83], [-6.18, 5.84, 7.21], [-7.86, 1.9, 8.12], [-6.12, 3.88, 9.23], [-8.36, 5.94, 11.13], [-5.65, 1.98, 12.14], [-8.34, 3.97, 13.17], [-6.11, 0.0, 14.99], [-7.88, 1.98, 16.01], [-6.11, 3.97, 17.04], [-8.34, 0.0, 18.85], [-5.65, 1.98, 19.88], [-8.34, 3.97, 20.91], [-6.11, 0.0, 22.72], [-7.88, 1.98, 23.75], [-6.14, 3.96, 24.75], [-8.55, -0.02, 26.45], [-5.47, 1.22, 27.79], [-8.22, 3.91, 28.4], [-1.72, 5.84, 7.21], [-3.4, 1.9, 8.12], [-1.65, 3.88, 9.23], [-3.89, 5.94, 11.13], [-1.18, 1.98, 12.14], [-3.87, 3.97, 13.17], [-1.64, 0.0, 14.99], [-3.42, 1.98, 16.01], [-1.64, 3.97, 17.04], [-3.87, 0.0, 18.85], [-1.18, 1.98, 19.88], [-3.87, 3.97, 20.91], [-1.64, 0.0, 22.72], [-3.42, 1.98, 23.75], [-1.63, 3.96, 24.7], [-3.64, 5.14, 27.46], [-1.09, 1.99, 27.73], [-4.34, 3.2, 29.4], [-15.12, 5.84, 7.21], [-16.8, 1.9, 8.12], [-15.05, 3.88, 9.23], [-17.29, 5.94, 11.13], [-14.58, 1.98, 12.14], [-17.27, 3.97, 13.17], [-15.04, 0.0, 14.99], [-16.82, 1.98, 16.01], [-15.04, 3.97, 17.04], [-17.27, 0.0, 18.85], [-14.58, 1.98, 19.88], [-17.27, 3.97, 20.91], [-15.04, 0.0, 22.72], [-16.82, 1.98, 23.75], [-15.05, 3.99, 24.8], [-17.19, 0.06, 26.64], [-14.62, 2.0, 27.83], [-17.32, 4.07, 28.76], [-4.19, 1.83, 50.29], [-5.71, 3.32, 49.91], [-8.22, 4.87, 50.4], [-17.44, 0.5, 48.87], [-3.69, 0.73, 48.5], [-5.62, 1.97, 48.01], [-5.44, 4.98, 48.28], [-7.49, 0.4, 47.86], [-1.54, 2.82, 47.65], [-2.52, 4.36, 46.58], [-5.68, 3.52, 46.25], [-7.63, 2.03, 46.02], [-7.48, 5.02, 45.93], [-0.48, 0.64, 45.68], [-3.53, 1.37, 45.44], [-4.61, 5.84, 44.38], [-7.66, 0.66, 44.11], [-0.59, 5.15, 43.8], [-0.6, 2.18, 43.8], [-2.48, 3.62, 43.49], [-5.58, 2.87, 43.25], [-6.55, 4.37, 42.16], [-0.72, 0.65, 41.93], [-2.6, 5.08, 41.62], [-2.6, 2.1, 41.62], [-4.47, 0.64, 41.31], [-7.52, 1.4, 41.03], [-8.6, 5.84, 40.0], [-2.72, 3.63, 39.73], [-4.58, 5.15, 39.42], [-4.58, 2.18, 39.42], [-6.46, 3.62, 39.11], [-0.63, 5.85, 38.87], [-1.61, 1.4, 37.78], [-4.71, 0.65, 37.55], [-6.59, 5.08, 37.24], [-6.59, 2.1, 37.24], [-8.45, 0.64, 36.93], [-2.58, 4.37, 36.65], [-3.62, 2.9, 35.59], [-6.73, 3.57, 35.35], [-8.57, 5.14, 35.0], [-8.6, 2.15, 35.12], [-1.5, 0.69, 34.72], [-4.65, 5.86, 34.46], [-5.61, 1.43, 33.36], [-8.69, 0.69, 33.2], [-1.7, 2.16, 32.67], [-1.58, 5.11, 32.94], [-3.51, 3.76, 32.64], [-7.52, 3.67, 32.18], [-7.8, 2.15, 30.77], [-1.73, 0.53, 30.97], [-3.38, 5.11, 30.88], [-13.12, 4.8, 50.29], [-14.65, 0.34, 49.91], [-17.16, 1.9, 50.4], [-8.51, 3.48, 48.87], [-12.63, 3.7, 48.5], [-14.55, 4.94, 48.01], [-14.37, 2.0, 48.28], [-16.42, 3.37, 47.86], [-10.47, 5.79, 47.65], [-11.45, 1.39, 46.58], [-14.62, 0.54, 46.25], [-16.56, 5.01, 46.02], [-16.41, 2.05, 45.93], [-9.42, 3.61, 45.68], [-12.47, 4.34, 45.44], [-13.54, 2.86, 44.38], [-16.59, 3.63, 44.11], [-9.53, 2.17, 43.8], [-9.53, 5.15, 43.8], [-11.41, 0.64, 43.49], [-14.51, 5.85, 43.25], [-15.49, 1.4, 42.16], [-9.65, 3.63, 41.93], [-11.53, 2.1, 41.62], [-11.53, 5.07, 41.62], [-13.4, 3.61, 41.31], [-16.45, 4.37, 41.03], [-17.53, 2.86, 40.0], [-11.65, 0.66, 39.73], [-13.51, 2.17, 39.42], [-13.52, 5.15, 39.42], [-15.4, 0.64, 39.11], [-9.57, 2.87, 38.87], [-10.54, 4.37, 37.78], [-13.64, 3.63, 37.55], [-15.52, 2.1, 37.24], [-15.52, 5.07, 37.24], [-17.39, 3.61, 36.93], [-11.51, 1.4, 36.65], [-12.56, 5.89, 35.56], [-15.62, 0.64, 35.32], [-17.53, 2.2, 35.01], [-17.5, 5.16, 35.04], [-10.47, 3.67, 34.71], [-13.59, 2.91, 34.44], [-14.53, 4.44, 33.35], [-17.54, 3.68, 33.16], [-10.69, 5.12, 32.67], [-10.54, 2.09, 32.99], [-12.53, 0.79, 32.48], [-15.74, 1.33, 32.18], [-16.74, 5.81, 31.03], [-10.46, 3.42, 31.04], [-12.18, 2.09, 30.78]], "largest_force_eV_per_A": 0.026}, "notes_on_the_results": {"warnings": ["LaOS's bare levels, and so the dipole, are those of its partly filled plane, and may be far from a real surface's. So may the line-up, where the crystals hardly bond.", "The joined cell has rearranged, moving an atom of Te in Te by 1.2 Å, and another search could end elsewhere.", "Alone, the slab of LaOS has rearranged, moving an atom of S by 1.3 Å, much as in the joined cell. Its bare levels are that slab's, and the work is measured against it."]}, "run_times": ["structure search with the learned potential PET-MAD and D3 (180 atoms): 493 s on 16 vCPUs (AMD EPYC).", "r²SCAN+rVV10 potentials and edges of a bulk crystal in our DFT code, 2 runs (3 to 12 atoms): 4 to 8 s each on 16 vCPUs (AMD EPYC).", "HSE06 band edges of a bulk crystal in our DFT code, 2 runs (3 to 12 atoms): 7 to 12 s each on 16 vCPUs (AMD EPYC).", "r²SCAN+rVV10 relaxation of a slab in our DFT code, 3 runs (72 to 180 atoms): 124 to 3,190 s each on 16 vCPUs (AMD EPYC).", "r²SCAN+rVV10 single point of a slab in our DFT code, 3 runs (72 to 180 atoms): 91 to 502 s each on 16 vCPUs (AMD EPYC, Intel Xeon)."]}